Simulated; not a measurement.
{"formula": "ScB9N", "space_group": "R-3m", "property": "plasma frequency and Fermi velocity", "method": {"name": "r²SCAN", "program": "The DFT code and BoltzTraP2 26.3.1", "known_error": "In our tests on 28 metals, its plasma frequencies missed the measured ones by 13% in the median and were mostly too high, most of all in the magnets Fe and FeSn, at 1.7 and 2.6 times the measured."}, "notes": ["BoltzTraP2 interpolated the bands from 396 irreducible k-points. The sums over the Fermi surface are at 300 K, without spin–orbit coupling. The plasma frequency is Drude's, unscreened. All electrons are taken to have one mean free path λ, which isn't calculated. Correlations that make electrons heavier are left out."], "values": {"plasma_frequency_eV": 2.19, "rms_fermi_velocity_1e5_m_per_s": 4.15, "resistivity_times_mean_free_path_1e-16_ohm_m2": 46.0, "lowest_plasma_frequency_eV": 1.79, "highest_plasma_frequency_eV": 2.36, "resistivity_times_mean_free_path_along_best_axis_1e-16_ohm_m2": 42.4, "resistivity_times_mean_free_path_along_worst_axis_1e-16_ohm_m2": 55.7}, "structure": {"cell": {"a": 5.455, "c": 20.23}, "sites": [["Sc", "6c", 0, 0, 0.1967], ["B", "18h", 0.1081, 0.8919, 0.0678], ["B", "18h", 0.1086, 0.8914, 0.5351], ["B", "18h", 0.1565, 0.8435, 0.6816], ["N", "6c", 0, 0, 0.3043]], "relaxed_in": "r²SCAN", "starting_structure": "a guess, made by putting other elements into another crystal's structure, and relaxing or resizing it with learned potentials"}, "ground_state": {"method": "r²SCAN", "program": "dft", "energy_above_hull_meV_per_atom": 0, "magnetic_order": "none"}, "notes_on_the_results": {"notes": ["The plasma frequency is 2.36 eV in the ab plane and 1.79 along c, with a root mean square of 2.19.", "The resistivity times λ is 42.4 × 10⁻¹⁶ Ω m² in the ab plane and 55.7 along c, with a harmonic mean of 46.0."]}, "run_times": {"this_property": ["r²SCAN single point with band energies, 5 runs (22 atoms, 245 k-points): from 7 s (bands at 58 k-points) to 14 s (bands at 320 k-points) on 16 vCPUs (AMD EPYC), summing to 48 s.", "BoltzTraP2, band interpolation and Boltzmann transport, 3 runs (22 atoms, 3 bands): from 3 s (58 irreducible k-points) to 3 s (396 irreducible k-points) on 4 vCPUs (Intel Xeon), summing to 9 s.", "Together these used 13 vCPU-minutes."]}}